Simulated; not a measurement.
{"material": "P6₃/mmc MoS₂(0001) on I-42d AgAlSe₂(103)", "family": "junctions of semiconductors and insulators", "design": {"substrate": "AgAlSe2", "film": "MoS2", "fit": 1}, "method": "One abrupt interface between two stoichiometric slabs in vacuum, at 0 K, with the film strained to the substrate. Each crystal was relaxed beforehand in r²SCAN+rVV10 in VASP. The learned potential PET-MAD ranked its faces and endings, and with D3 chose the arrangement, and but for a ferromagnet set the film's thinning and inner displacements and each slab's far face, which DFT holds as they are. r²SCAN+rVV10 in our DFT code (PAW, 480 eV, dipole correction) relaxed up to 6 Å on each side of the interface, and the same atoms of each slab alone, for up to three pairs of endings. The values are those of the pair with the highest work of separation less what its two cuts cost in the potential. Band edges are those of the unstrained bulk crystals in HSE06, plus any spin–orbit shift from r²SCAN in VASP, lined up by the atoms' potentials in each slab's middle, and followed to the interface along any field there.", "check_against_measurements": {"summary": "The valence offsets were compared with published measurements on 103 pairs, whatever face was measured, and the conduction offsets on 40, many of them derived from measured gaps. They were 0.91 and 0.93 eV off (root mean square). Half of the valence offsets were within 0.38 eV, but 19 missed by over 1 eV, and the worst by 3.9 eV. Sorted afterwards, those with a face that is said to be made neutral by a partly filled plane, or with a warning of a field, did no better than predicting no change, and those with a gap of over 6 eV were about 1.2 eV off. The work and the dipole are unchecked. About a fifth of the library was added after this comparison: most of its magnets, ordered alloys and semimetals, every crystal of over 24 atoms, and those with Pr, Nd or a noble gas.", "properties": {"valence offset": {"bar": "missed, with a mean error in a change of 0.92 eV, against a bar of 0.35 and 1.76 for predicting no change", "least_change_taken_as_resolved": "0.95 eV"}, "conduction offset": {"bar": "missed, with a mean error in a change of 0.70 eV, against a bar of 0.35 and 1.42 for predicting no change", "least_change_taken_as_resolved": "0.95 eV"}}}, "known_limit": "Where a line on other endings gives only their values, their warnings weren't printed. Such an ending may have a field, charge in its bands, next to no gap or rearranged atoms, as about half of those in a test of junctions did. Our DFT code often warns that a k-mesh, which is shifted off Γ, lacks the crystal's symmetry. For 107 bulk crystals with that warning, the HSE06 gaps were within 0.1 eV of VASP's. Its effect on the slabs is untested.", "warnings": ["Nothing tests whether the two crystals would react, or whether this interface could be grown. Other faces, endings or oxygen contents can give very different values."], "substrate": {"formula": "AgAlSe2", "space_group": "I-42d", "lattice_lengths_A": [5.976, 5.976, 10.875], "face": "(103)", "cells_in_the_ending": 1, "outer_planes_before_relaxing": "Ag, Se at 0.4 Å, AgSe at 0.9 Å, Al at 1.5 Å", "hse06_gap_eV": 2.31, "spin_orbit_coupling_included": true, "bare_ionisation_energy_eV": 6.51, "bare_electron_affinity_eV": 4.2}, "film": {"formula": "MoS2", "space_group": "P6_3/mmc", "lattice_lengths_A": [3.175, 3.175, 12.402], "face": "(0001)", "cells_in_the_ending": 1, "outer_planes_before_relaxing": "S, Mo at 1.6 Å", "hse06_gap_eV": 1.45, "spin_orbit_coupling_included": true, "bare_ionisation_energy_eV": 5.78, "bare_electron_affinity_eV": 4.34}, "fit": "14 cells of MoS₂(0001) on 2 of AgAlSe₂(103), with [01-10] along [3-1-1], in 125.3 Å² and 264 atoms; the film is strained by +4.6% and −2.0% in the plane and −0.1% along its normal", "values": {"valence_offset_eV": 0.6, "conduction_offset_eV": -0.26, "work_of_separation_J_per_m2": 0.23, "shortest_distance_across_A": 2.91, "interface_dipole_eV": -0.12, "alignment": "straddling (type I), with the lower conduction edge in MoS₂ and the higher valence edge in MoS₂"}, "standard_errors": {}, "definitions": {"valence_offset_eV": "The film's valence edge less the substrate's.", "conduction_offset_eV": "The film's conduction edge less the substrate's.", "work_of_separation_J_per_m2": "The energy to part the interface into two relaxed slabs, with the film still strained.", "shortest_distance_across_A": "The shortest distance between an atom of the substrate and one of the film.", "interface_dipole_eV": "How far joining raises the film's levels against the substrate's, from where a common vacuum level puts them."}, "search": ["the learned potential PET-MAD, with D3's dispersion, relaxed 32 placings of 2 pairs of endings, and has a work of separation of 0.24 J/m² for this one", "AgAlSe₂ ends, before relaxing and in one cell of its face, in Ag, Se at 0.4 Å, AgSe at 0.9 Å, Al at 1.5 Å", "MoS₂ ends, before relaxing and in one cell of its face, in S, Mo at 1.6 Å"], "other_endings": ["in the same DFT with AgAlSe₂ ending in Se, Al at 0.5 Å, Se at 0.9 Å, Al at 1.3 Å, which ranks 0.05 J/m² behind: valence offset +1.20 eV, conduction offset +0.33 eV, dipole +0.05 eV and work of separation 0.17 J/m²"], "bonding": "shortest distance across 2.91 Å (S–Ag, the film's atom first); contacts within 1.17 times their covalent radii and 0.7 Å of both atoms' shortest: S–Ag 0.8 per nm² at 2.91 Å", "structure": {"cell_A": [[2.988, 10.484, 0.0], [-11.952, 0.0, 0.0], [0.0, 0.0, 56.0]], "symbols": "Se Al Se Al Se Ag Se Ag Se Al Se Al Se Ag Se Ag Se Al Se Al Se Ag Se Ag Se Al Se Al Se Ag Se Ag Se Al Se Al Se Ag Se Ag Se Al Se Al Se Ag Se Ag Se Al Se Al Se Ag Se Ag Se Al Se Al Se Ag Se Ag Se Al Se Al Se Ag Se Ag Se Al Se Al Se Ag Se Ag Se Al Se Al Se Ag Se Ag Se Al Se Al Se Ag Se Ag S Mo S S Mo S S Mo S S Mo S S Mo S S Mo S S Mo S S Mo S S Mo S S Mo S S Mo S S Mo S S Mo S S Mo S S Mo S S Mo S S Mo S S Mo S S Mo S S Mo S S Mo S S Mo S S Mo S S Mo S S Mo S S Mo S S Mo S S Mo S S Mo S S Mo S S Mo S S Mo S S Mo S S Mo S S Mo S S Mo S S Mo S S Mo S S Mo S S Mo S S Mo S S Mo S S Mo S S Mo S S Mo S S Mo S S Mo S S Mo S S Mo S S Mo S S Mo S S Mo S S Mo S S Mo S S Mo S S Mo S", "substrate_atoms": 96, "positions_from_the_learned_potential_A": [[-7.61, 8.94, 6.55], [-6.56, 7.54, 7.91], [-7.25, 5.26, 7.67], [-6.31, 3.57, 8.98], [-1.41, 1.52, 8.81], [-2.55, 9.8, 8.75], [-4.73, 7.98, 9.39], [-2.87, 6.11, 9.61], [-4.29, 3.84, 10.11], [-2.95, 1.86, 10.57], [-7.3, 10.43, 10.99], [-5.96, 8.47, 11.36], [-7.47, 6.66, 11.85], [-5.96, 4.47, 12.06], [-1.71, 2.51, 12.53], [-5.98, 0.53, 12.92], [-4.48, 8.85, 13.19], [-2.99, 7.05, 13.69], [-4.26, 5.07, 14.08], [-2.99, 3.09, 14.47], [-4.48, 1.29, 14.97], [-5.98, 9.61, 15.24], [-7.69, 7.62, 15.63], [-5.98, 5.64, 16.02], [-1.49, 3.47, 16.29], [-5.98, 1.68, 16.79], [-4.26, 10.18, 17.18], [-2.99, 8.2, 17.57], [-4.48, 6.4, 18.07], [-2.99, 4.23, 18.34], [-4.7, 2.25, 18.73], [-2.99, 0.27, 19.12], [-7.47, 8.58, 19.39], [-5.97, 6.77, 19.87], [-7.29, 4.81, 20.29], [-5.96, 2.84, 20.67], [-1.44, 0.98, 21.13], [-2.91, 9.34, 21.54], [-4.69, 7.34, 21.82], [-2.68, 5.49, 22.48], [-4.38, 3.3, 22.39], [-2.91, 1.45, 22.97], [-7.16, 9.92, 23.55], [-6.49, 7.67, 23.31], [-7.48, 6.15, 24.65], [-6.39, 3.85, 23.97], [-2.03, 2.01, 25.03], [-6.06, 0.53, 24.91], [-1.64, 8.94, 6.55], [-0.58, 7.54, 7.91], [-1.28, 5.26, 7.67], [-0.34, 3.57, 8.98], [-7.39, 1.52, 8.81], [-8.53, 9.8, 8.75], [1.24, 7.98, 9.39], [-8.85, 6.11, 9.61], [-10.27, 3.84, 10.11], [-8.93, 1.86, 10.57], [-1.32, 10.43, 10.99], [0.02, 8.47, 11.36], [-1.49, 6.66, 11.85], [0.02, 4.47, 12.06], [-7.69, 2.51, 12.53], [0.0, 0.53, 12.92], [1.49, 8.85, 13.19], [-8.96, 7.05, 13.69], [-10.24, 5.07, 14.08], [-8.96, 3.09, 14.47], [-10.46, 1.29, 14.97], [-0.0, 9.61, 15.24], [-1.71, 7.62, 15.63], [0.0, 5.64, 16.02], [-7.47, 3.47, 16.29], [-0.0, 1.68, 16.79], [1.71, 10.18, 17.18], [-8.96, 8.2, 17.57], [1.49, 6.4, 18.07], [-8.96, 4.23, 18.34], [-10.68, 2.25, 18.73], [-8.96, 0.27, 19.12], [-1.49, 8.58, 19.39], [0.01, 6.77, 19.88], [-1.31, 4.82, 20.29], [0.01, 2.83, 20.67], [-7.44, 1.01, 21.13], [-8.85, 9.33, 21.59], [1.27, 7.35, 21.84], [-8.72, 5.45, 22.47], [-10.42, 3.28, 22.45], [-8.88, 1.48, 23.0], [-1.25, 9.93, 23.51], [-0.54, 7.68, 23.32], [-1.53, 6.19, 24.71], [-0.48, 3.87, 24.07], [-7.99, 2.11, 25.03], [-0.16, 0.38, 24.84], [-1.02, 6.84, 49.45], [-2.39, 8.08, 47.91], [-1.02, 6.84, 46.36], [-2.39, 8.07, 43.31], [-1.03, 6.83, 41.76], [-2.39, 8.07, 40.22], [-1.03, 6.83, 37.11], [-2.39, 8.07, 35.56], [-1.03, 6.83, 34.02], [-2.39, 8.08, 30.96], [-1.03, 6.83, 29.42], [-2.39, 8.08, 27.87], [-4.23, 7.59, 49.45], [-5.59, 8.83, 47.91], [-4.23, 7.59, 46.36], [-5.6, 8.82, 43.31], [-4.23, 7.58, 41.76], [-5.6, 8.82, 40.22], [-4.23, 7.58, 37.11], [-5.6, 8.82, 35.56], [-4.23, 7.58, 34.02], [-5.59, 8.83, 30.96], [-4.23, 7.59, 29.41], [-5.6, 8.82, 27.87], [-7.43, 8.34, 49.45], [-8.79, 9.58, 47.91], [-7.43, 8.34, 46.36], [-8.8, 9.57, 43.31], [-7.43, 8.33, 41.76], [-8.8, 9.57, 40.22], [-7.43, 8.33, 37.11], [-8.8, 9.57, 35.56], [-7.43, 8.33, 34.02], [-8.8, 9.56, 30.97], [-7.43, 8.34, 29.42], [-8.8, 9.59, 27.87], [-0.17, 3.85, 49.45], [-1.54, 5.08, 47.91], [-0.17, 3.85, 46.36], [-1.54, 5.08, 43.31], [-0.18, 3.84, 41.76], [-1.54, 5.08, 40.22], [-0.18, 3.84, 37.11], [-1.54, 5.08, 35.56], [-0.18, 3.84, 34.02], [-1.54, 5.09, 30.98], [-0.17, 3.84, 29.45], [-1.54, 5.06, 27.9], [-3.37, 4.59, 49.45], [-4.74, 5.83, 47.91], [-3.37, 4.6, 46.36], [-4.74, 5.83, 43.31], [-3.38, 4.59, 41.76], [-4.74, 5.83, 40.22], [-3.38, 4.58, 37.11], [-4.74, 5.82, 35.56], [-3.38, 4.58, 34.02], [-4.74, 5.84, 30.97], [-3.38, 4.59, 29.43], [-4.74, 5.82, 27.88], [-6.57, 5.34, 49.45], [-7.94, 6.58, 47.91], [-6.57, 5.35, 46.36], [-7.94, 6.58, 43.31], [-6.58, 5.34, 41.76], [-7.94, 6.58, 40.22], [-6.58, 5.33, 37.11], [-7.94, 6.57, 35.56], [-6.58, 5.33, 34.02], [-7.94, 6.59, 30.98], [-6.57, 5.35, 29.43], [-7.95, 6.58, 27.9], [-9.78, 6.09, 49.45], [0.81, 7.33, 47.91], [-9.78, 6.09, 46.36], [0.81, 7.33, 43.31], [-9.78, 6.09, 41.76], [0.81, 7.32, 40.22], [-9.78, 6.08, 37.11], [0.81, 7.32, 35.56], [-9.78, 6.08, 34.02], [0.8, 7.33, 30.97], [-9.78, 6.09, 29.43], [0.81, 7.32, 27.87], [-2.52, 1.6, 49.45], [-3.88, 2.84, 47.91], [-2.52, 1.6, 46.36], [-3.89, 2.83, 43.31], [-2.52, 1.59, 41.76], [-3.89, 2.83, 40.22], [-2.52, 1.59, 37.11], [-3.89, 2.83, 35.56], [-2.52, 1.59, 34.02], [-3.89, 2.84, 30.98], [-2.52, 1.6, 29.44], [-3.89, 2.84, 27.89], [-5.72, 2.35, 49.45], [-7.09, 3.59, 47.91], [-5.72, 2.35, 46.36], [-7.09, 3.58, 43.31], [-5.73, 2.34, 41.76], [-7.09, 3.58, 40.22], [-5.73, 2.34, 37.11], [-7.09, 3.58, 35.56], [-5.73, 2.34, 34.02], [-7.08, 3.59, 30.98], [-5.72, 2.35, 29.43], [-7.08, 3.6, 27.89], [-8.92, 3.1, 49.45], [-10.29, 4.34, 47.91], [-8.92, 3.1, 46.36], [-10.29, 4.33, 43.31], [-8.93, 3.09, 41.76], [-10.29, 4.33, 40.22], [-8.93, 3.09, 37.11], [-10.29, 4.33, 35.56], [-8.93, 3.09, 34.02], [-10.28, 4.34, 30.99], [-8.92, 3.09, 29.43], [-10.29, 4.33, 27.89], [1.32, 9.09, 49.45], [-0.04, 10.33, 47.91], [1.32, 9.09, 46.36], [-0.05, 10.32, 43.31], [1.32, 9.08, 41.76], [-0.05, 10.32, 40.22], [1.32, 9.08, 37.11], [-0.05, 10.32, 35.56], [1.32, 9.08, 34.02], [-0.05, 10.32, 30.97], [1.31, 9.08, 29.42], [-0.04, 10.33, 27.87], [-1.88, 9.84, 49.45], [-6.23, 0.59, 47.91], [-1.88, 9.84, 46.36], [-6.24, 0.59, 43.31], [-1.88, 9.83, 41.76], [-6.24, 0.58, 40.22], [-1.88, 9.83, 37.11], [-6.24, 0.58, 35.56], [-1.88, 9.83, 34.02], [-6.23, 0.58, 30.96], [-1.87, 9.82, 29.42], [-6.23, 0.59, 27.88], [-8.07, 0.1, 49.45], [-9.43, 1.34, 47.91], [-8.07, 0.1, 46.36], [-9.44, 1.33, 43.31], [-8.07, 0.09, 41.76], [-9.44, 1.33, 40.22], [-8.07, 0.09, 37.11], [-9.44, 1.33, 35.56], [-8.07, 0.09, 34.02], [-9.43, 1.33, 30.98], [-8.08, 0.09, 29.42], [-9.46, 1.34, 27.9], [-11.27, 0.85, 49.45], [-0.68, 2.09, 47.91], [-11.27, 0.85, 46.36], [-0.69, 2.08, 43.31], [-11.27, 0.84, 41.76], [-0.69, 2.08, 40.22], [-11.28, 0.84, 37.11], [-0.69, 2.08, 35.56], [-11.27, 0.84, 34.02], [-0.69, 2.08, 31.0], [-11.27, 0.84, 29.45], [-0.66, 2.09, 27.92]], "relaxed_positions_A": [[-7.61, 8.94, 6.55], [-6.56, 7.54, 7.91], [-7.25, 5.26, 7.67], [-6.31, 3.57, 8.98], [-1.41, 1.52, 8.81], [-2.55, 9.8, 8.75], [-4.73, 7.98, 9.39], [-2.87, 6.11, 9.61], [-4.29, 3.84, 10.11], [-2.95, 1.86, 10.57], [-7.3, 10.43, 10.99], [-5.96, 8.47, 11.36], [-7.47, 6.66, 11.85], [-5.96, 4.47, 12.06], [-1.71, 2.51, 12.53], [-5.98, 0.53, 12.92], [-4.48, 8.85, 13.19], [-2.99, 7.05, 13.69], [-4.26, 5.07, 14.08], [-2.99, 3.09, 14.47], [-4.48, 1.29, 14.97], [-5.98, 9.61, 15.24], [-7.69, 7.62, 15.63], [-5.98, 5.64, 16.02], [-1.49, 3.47, 16.29], [-5.98, 1.68, 16.79], [-4.26, 10.18, 17.18], [-2.99, 8.2, 17.57], [-4.48, 6.4, 18.07], [-2.99, 4.23, 18.34], [-4.7, 2.25, 18.73], [-2.99, 0.27, 19.12], [-7.47, 8.58, 19.39], [-5.97, 6.77, 19.88], [-7.28, 4.82, 20.28], [-5.96, 2.85, 20.67], [-1.45, 0.98, 21.13], [-2.92, 9.36, 21.53], [-4.68, 7.33, 21.83], [-2.67, 5.44, 22.48], [-4.4, 3.3, 22.42], [-2.92, 1.46, 22.97], [-7.15, 9.93, 23.54], [-6.47, 7.68, 23.3], [-7.53, 6.19, 24.63], [-6.41, 3.91, 23.99], [-2.01, 2.0, 25.03], [-6.03, 0.54, 24.98], [-1.64, 8.94, 6.55], [-0.58, 7.54, 7.91], [-1.28, 5.26, 7.67], [-0.34, 3.57, 8.98], [-7.39, 1.52, 8.81], [-8.53, 9.8, 8.75], [1.24, 7.98, 9.39], [-8.85, 6.11, 9.61], [-10.27, 3.84, 10.11], [-8.93, 1.86, 10.57], [-1.32, 10.43, 10.99], [0.02, 8.47, 11.36], [-1.49, 6.66, 11.85], [0.02, 4.47, 12.06], [-7.69, 2.51, 12.53], [0.0, 0.53, 12.92], [1.49, 8.85, 13.19], [-8.96, 7.05, 13.69], [-10.24, 5.07, 14.08], [-8.96, 3.09, 14.47], [-10.46, 1.29, 14.97], [0.0, 9.61, 15.24], [-1.71, 7.62, 15.63], [0.0, 5.64, 16.02], [-7.47, 3.47, 16.29], [0.0, 1.68, 16.79], [1.71, 10.18, 17.18], [-8.96, 8.2, 17.57], [1.49, 6.4, 18.07], [-8.96, 4.23, 18.34], [-10.68, 2.25, 18.73], [-8.96, 0.27, 19.12], [-1.49, 8.58, 19.39], [0.01, 6.78, 19.89], [-1.3, 4.81, 20.28], [0.01, 2.84, 20.67], [-7.44, 1.02, 21.14], [-8.84, 9.35, 21.59], [1.27, 7.35, 21.85], [-8.72, 5.39, 22.46], [-10.44, 3.27, 22.48], [-8.88, 1.49, 23.0], [-1.27, 9.95, 23.5], [-0.53, 7.71, 23.32], [-1.56, 6.23, 24.69], [-0.52, 3.91, 24.06], [-7.97, 2.12, 25.03], [-0.15, 0.39, 24.81], [-0.97, 6.87, 49.51], [-2.33, 8.11, 47.97], [-0.96, 6.87, 46.42], [-2.34, 8.1, 43.37], [-0.97, 6.86, 41.82], [-2.34, 8.1, 40.28], [-0.97, 6.86, 37.17], [-2.33, 8.1, 35.63], [-0.97, 6.86, 34.08], [-2.39, 8.08, 30.96], [-1.03, 6.84, 29.42], [-2.39, 8.08, 27.88], [-4.17, 7.62, 49.51], [-5.53, 8.86, 47.97], [-4.17, 7.62, 46.42], [-5.54, 8.85, 43.37], [-4.17, 7.61, 41.82], [-5.54, 8.85, 40.28], [-4.17, 7.61, 37.17], [-5.54, 8.85, 35.63], [-4.17, 7.61, 34.08], [-5.59, 8.83, 30.96], [-4.23, 7.59, 29.42], [-5.6, 8.83, 27.87], [-7.37, 8.37, 49.51], [-8.73, 9.6, 47.97], [-7.37, 8.37, 46.42], [-8.74, 9.6, 43.37], [-7.37, 8.36, 41.82], [-8.74, 9.6, 40.28], [-7.37, 8.36, 37.17], [-8.74, 9.6, 35.63], [-7.37, 8.36, 34.08], [-8.8, 9.56, 30.98], [-7.43, 8.34, 29.43], [-8.79, 9.59, 27.88], [-0.11, 3.87, 49.51], [-1.48, 5.11, 47.97], [-0.11, 3.87, 46.42], [-1.48, 5.11, 43.37], [-0.12, 3.87, 41.82], [-1.48, 5.11, 40.28], [-0.12, 3.86, 37.17], [-1.48, 5.1, 35.63], [-0.12, 3.86, 34.08], [-1.54, 5.09, 30.98], [-0.17, 3.84, 29.46], [-1.53, 5.06, 27.9], [-3.31, 4.62, 49.51], [-4.68, 5.86, 47.97], [-3.31, 4.62, 46.42], [-4.68, 5.85, 43.37], [-3.32, 4.62, 41.82], [-4.68, 5.85, 40.28], [-3.32, 4.61, 37.17], [-4.68, 5.85, 35.63], [-3.32, 4.61, 34.08], [-4.73, 5.84, 30.97], [-3.37, 4.59, 29.43], [-4.74, 5.82, 27.88], [-6.51, 5.37, 49.51], [-7.88, 6.61, 47.97], [-6.51, 5.37, 46.42], [-7.88, 6.6, 43.37], [-6.52, 5.36, 41.82], [-7.88, 6.6, 40.28], [-6.52, 5.36, 37.17], [-7.88, 6.6, 35.63], [-6.52, 5.36, 34.08], [-7.94, 6.59, 30.98], [-6.57, 5.35, 29.44], [-7.95, 6.58, 27.91], [-9.72, 6.12, 49.51], [0.87, 7.36, 47.97], [-9.72, 6.12, 46.42], [0.87, 7.35, 43.37], [-9.72, 6.11, 41.82], [0.87, 7.35, 40.28], [-9.72, 6.11, 37.17], [0.87, 7.35, 35.63], [-9.72, 6.11, 34.08], [0.8, 7.33, 30.97], [-9.78, 6.09, 29.44], [0.81, 7.32, 27.88], [-2.46, 1.63, 49.51], [-3.82, 2.86, 47.97], [-2.46, 1.63, 46.42], [-3.83, 2.86, 43.37], [-2.46, 1.62, 41.82], [-3.83, 2.86, 40.28], [-2.47, 1.62, 37.17], [-3.83, 2.86, 35.63], [-2.46, 1.62, 34.08], [-3.89, 2.83, 30.97], [-2.52, 1.6, 29.43], [-3.89, 2.84, 27.89], [-5.66, 2.38, 49.51], [-7.03, 3.61, 47.97], [-5.66, 2.38, 46.42], [-7.03, 3.61, 43.37], [-5.67, 2.37, 41.82], [-7.03, 3.61, 40.28], [-5.67, 2.36, 37.17], [-7.03, 3.6, 35.63], [-5.67, 2.37, 34.08], [-7.08, 3.58, 30.98], [-5.72, 2.35, 29.43], [-7.09, 3.6, 27.9], [-8.86, 3.12, 49.51], [-10.23, 4.36, 47.97], [-8.86, 3.13, 46.42], [-10.23, 4.36, 43.37], [-8.87, 3.12, 41.82], [-10.23, 4.36, 40.28], [-8.87, 3.11, 37.17], [-10.23, 4.35, 35.63], [-8.87, 3.11, 34.08], [-10.28, 4.33, 30.98], [-8.92, 3.09, 29.43], [-10.29, 4.33, 27.89], [1.38, 9.12, 49.51], [0.02, 10.35, 47.97], [1.38, 9.12, 46.42], [0.01, 10.35, 43.37], [1.38, 9.11, 41.82], [0.01, 10.35, 40.28], [1.38, 9.1, 37.17], [0.01, 10.34, 35.63], [1.38, 9.11, 34.08], [-0.04, 10.32, 30.97], [1.32, 9.08, 29.42], [-0.04, 10.33, 27.88], [-1.82, 9.86, 49.51], [-6.17, 0.62, 47.97], [-1.82, 9.87, 46.42], [-6.18, 0.61, 43.37], [-1.82, 9.86, 41.82], [-6.18, 0.61, 40.28], [-1.82, 9.85, 37.17], [-6.18, 0.61, 35.63], [-1.82, 9.85, 34.08], [-6.23, 0.58, 30.96], [-1.87, 9.83, 29.43], [-6.22, 0.58, 27.88], [-8.01, 0.13, 49.51], [-9.37, 1.37, 47.97], [-8.01, 0.13, 46.42], [-9.38, 1.36, 43.37], [-8.01, 0.12, 41.82], [-9.38, 1.36, 40.28], [-8.01, 0.12, 37.17], [-9.38, 1.36, 35.63], [-8.01, 0.12, 34.08], [-9.42, 1.33, 30.98], [-8.07, 0.1, 29.42], [-9.46, 1.34, 27.9], [-11.21, 0.88, 49.51], [-0.62, 2.12, 47.97], [-11.21, 0.88, 46.42], [-0.63, 2.11, 43.37], [-11.22, 0.87, 41.82], [-0.63, 2.11, 40.28], [-11.22, 0.87, 37.17], [-0.63, 2.11, 35.63], [-11.22, 0.87, 34.08], [-0.69, 2.09, 31.0], [-11.27, 0.84, 29.46], [-0.66, 2.09, 27.93]], "largest_force_eV_per_A": 0.041}, "run_times": ["structure search with the learned potential PET-MAD and D3 (264 atoms): 445 s on 16 vCPUs (Intel Xeon).", "r²SCAN+rVV10 potentials and edges of a bulk crystal in our DFT code, 2 runs (6 to 8 atoms): 5 to 6 s each on 16 vCPUs (AMD EPYC, Intel Xeon).", "HSE06 band edges of a bulk crystal in our DFT code, 2 runs (6 to 8 atoms): 6 to 9 s each on 16 vCPUs (AMD EPYC).", "r²SCAN+rVV10 relaxation of a slab in our DFT code, 5 runs (96 to 264 atoms): 98 to 684 s each on 16 vCPUs (AMD EPYC).", "r²SCAN+rVV10 single point of a slab in our DFT code, 5 runs (96 to 264 atoms): 47 to 438 s each on 16 vCPUs (AMD EPYC, Intel Xeon)."]}